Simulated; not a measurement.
{"reaction": "WO2Cl2 + HF → WO(OH)Cl2F", "what": "Addition in the gas: the H–F bond of HF adds across W=O, with F going to W.", "about": "One reaction of two uncharged molecules in the gas. The first is a precursor for atomic layer or chemical vapour deposition, a fragment of one or the product of its earlier exchanges, and the other a co-reactant, etchant, by-product or radical that it may meet. Such reactions run where doses overlap, and are only analogues of those on a surface. The reaction was listed by rule, so the same pair may react faster in another way, and its molecules may never have been made. Each is taken as a monomer, though some, such as BH3 and many of Al's, dimerise. Formulas show which atoms are joined, and no multiple bonds.", "method": {"program": "PySCF 2.15.1, in Gaussian basis sets with density fitting. Elements beyond Kr have scalar-relativistic core potentials, and lighter ones no relativity.", "search": "The learned potential OrbMol-v2 searched each molecule's shapes, conformers and spins. It sought the path from random guesses with the bonds half made, and by drawing the free molecules together, and followed each saddle down on both sides. Isomers of one complex are taken to interconvert freely.", "structures": "The lowest few forms of each molecule and the lowest path's saddles were relaxed in ωB97X-D3(BJ), in def2-TZVP with def2-SVP on C and H. So were that path's intermediates, and the reactants' complex and the deepest one where the potential binds them by over 34 kJ/mol, in one whole spin. That functional also gave the harmonic vibrations (by finite differences), the dipoles, the Mayer bond orders and the Hirshfeld charges, whose free atoms are spherical, spin-restricted Hartree–Fock ones.", "energies": "Single points on those structures in def2-TZVPD, with no counterpoise correction. ωB97M-V is the main method, and each molecule has the spin that is lowest in it. Open shells are unrestricted, and so is a singlet saddle, pair's complex or molecule with a partly filled d shell, where ωB97X-D3(BJ) finds that lower. Those states were tested for stability only in that functional, from which the others start. The d⁰ molecules of Cr, Ru and Os were tested too, unless a doubt says otherwise, but are taken as open shells only where all four functionals prefer that by 8 kJ/mol or more, since exact exchange favours it. Other singlet molecules are restricted and untested. r²SCAN has no exact exchange, and usually puts barriers too low. Spin–orbit coupling is left out, but for the levels of free O, OH and halogen atoms, which are from separate first-order PBE0 runs in our DFT code.", "CCSD(T)": "On restricted Hartree–Fock orbitals with a frozen core, in def2-TZVPP, plus MP2's change on going to def2-QZVPP. It isn't extrapolated to a complete basis. Transition metals' outer s and p shells, and the d shells of Ga to Br and In to I, are correlated in these valence bases with no counterpoise correction, which overbinds their saddles and complexes (by up to 26 kJ/mol, or 39%, in a few tests in MP2).", "thermal_terms": "Ideal gases at 1 bar, of rigid rotors with unscaled harmonic vibrations, each in one conformer. The entropy of modes under about 100 cm⁻¹ is damped by Grimme's formula. All the methods share these terms.", "rates": "Transition-state theory from the free reactants over each saddle, with Eckart's tunnelling. That is in series with their meeting, as hard spheres 5 Å across, and with the products' parting, by detailed balance with such a meeting (or for a single product, with its falling apart at kT/h). They're forward rates, in the limit of high pressure, with any complex in a steady state. An error of 10 kJ/mol changes one eightfold at 300 °C. The shared entropies' error can be tenfold too, and isn't in the spread."}, "known_errors": ["Against measurements on small molecules, ωB97M-V missed three of our five marks. Its reaction enthalpies are off by 7 kJ/mol on average (8%) in 27 cases with no transition metal, which passed, and by 20 (24%) in 14 with one, which missed. Its 16 rates of abstraction are off threefold on average, which passed. Its 12 other rates are off twentyfold, and their changes between like cases by 106%, which missed. The worst are its only two of transition metals: Ti(NMe2)4 with NH3 is ten million times too slow, for no known reason, and Fe(CO)4 with H2, which changes spin, 20,000 times too fast. Its 20 activation energies are off by 7 kJ/mol (42%), which missed. In that order CCSD(T), which lacks that Ti case, is off by 6%, 16%, elevenfold, eightfold and 21%. Four more cases have no calculated rate. Nearly all the rates are of silanes and germanes, and none is of Mo, W, Ru, Rh or Ir, nor of an exchange between centres, a silylation, an addition to an oxo or a transfer of O.", "In 47 random cases with a rate, most of them small, a separate search from other random starts gave one over ten times higher in 1 (2%), by 300,000 times, and over ten times lower in 2.", "DFT refines only the potential's lowest saddle for a stage, unless that fails. "], "molecules": {"WO2Cl2": {"spin": "singlet", "charges_e": ["W +0.78"], "dipole_D": 1.84, "symmetry_number": 2}, "HF": {"spin": "singlet", "reacting_bonds": ["H–F 0.93 Å, order 0.97"], "dipole_D": 1.9, "symmetry_number": 1}, "WO(OH)Cl2F": {"spin": "singlet", "reacting_bonds": ["W–F 1.86 Å, order 1.00", "H–O 0.96 Å, order 0.93"], "charges_e": ["W +0.81"], "dipole_D": 2.97, "symmetry_number": 1}}, "the_parted_bond_in_the_product": "H–F 4.23 Å, order 0.00", "reaction_enthalpy_at_298_K_kJ_mol": {"ωB97M-V": -67.0, "PW6B95-D3(BJ)": -62.5, "PBE0-D3(BJ)": -63.1, "r²SCAN-D4": -74.9, "CCSD(T)": -43.4, "range": "31.5 kJ/mol, 51% of their mean size", "signs": "agree"}, "of_which_zero_point_kJ_mol": 8.5, "reaction_entropy_at_298_K_J_mol_K": -135.3, "ωB97M-V_reaction_free_energy_at_1_bar_kJ_mol": {"100 °C": -16.3, "200 °C": -2.5, "300 °C": 11.2, "400 °C": 24.7}, "paths": [{"whole_spin": "singlet", "tries": 192, "path": "The lowest found. A lower one may exist.", "stages": [{"saddle_between": "the reactants' complex and the product, by descents in DFT", "imaginary_mode_cm-1": "1021i", "enthalpy_over_the_free_reactants_at_298_K_kJ_mol": {"ωB97M-V": 24.4, "PW6B95-D3(BJ)": 27.2, "PBE0-D3(BJ)": 23.5, "r²SCAN-D4": 11.7, "CCSD(T)": 37.2, "range": "25.5 kJ/mol, 103% of their mean size", "signs": "agree"}, "of_which_zero_point_kJ_mol": 0.1, "entropy_at_298_K_J_mol_K": -144.2, "parting": ["H–F 1.23 Å, order 0.39"], "forming": ["W–F 2.22 Å, order 0.40", "H–O 1.17 Å, order 0.52"], "charge_on_the_first_reactants_atoms_e": 0.11, "structure_Å": "W 0.00 0.00 0.00; Cl -0.61 1.77 1.23; Cl -1.30 -0.50 -1.75; O 1.36 0.61 -0.77; O 0.71 -1.38 0.88; F -1.50 -1.12 1.20; H -0.37 -1.59 1.29"}]}], "rates": {"°C": [100, 200, 300, 400], "log10_rate_constant_cm3_per_molecule_and_s": {"ωB97M-V": [-17.1, -16.3, -15.8, -15.4], "PW6B95-D3(BJ)": [-17.5, -16.6, -16.0, -15.6], "PBE0-D3(BJ)": [-16.9, -16.2, -15.7, -15.3], "r²SCAN-D4": [-15.3, -14.9, -14.6, -14.4], "CCSD(T)": [-18.9, -17.7, -16.9, -16.4], "range": [3.6, 2.8, 2.3, 2.0]}, "ωB97M-V_log10_chance_per_collision": [-7.8, -7.1, -6.6, -6.2], "ωB97M-V_limited_at_300_°C_by": "a saddle", "ωB97M-V_tunnelling_factor_at_the_highest_saddle": [2.0, 1.5, 1.3, 1.2]}, "doubts": ["A single product has to lose its energy in collisions, so at a reactor's low pressure the rate can be far lower, or the product may fall apart in another way.", "Some of these results are doubtful; see the notes after them."], "notes_on_the_results": {"doubts": ["On the potential the singlet saddle's descent towards the products stops in a strained form, about 46 kJ/mol over them. The way between the two wasn't sought, so the barrier may be higher."]}, "run_times": ["search over shapes, conformers and spins, with the learned potential OrbMol-v2, 3 runs (2 to 7 atoms): 12 to 24 s each on 4 vCPUs (AMD EPYC, Intel Xeon).", "ωB97X-D3(BJ) relaxations and vibrations, and single points in four functionals, in PySCF, 2 runs (5 to 7 atoms): 180 to 652 s each on 8 vCPUs (AMD EPYC).", "ωB97X-D3(BJ) relaxations and vibrations, and single points in four functionals, in PySCF (2 atoms): 10 s on 4 vCPUs (AMD EPYC).", "search for a reaction's path, with the learned potential OrbMol-v2, 2 runs (7 atoms): 111 to 221 s each on 16 vCPUs (AMD EPYC).", "ωB97X-D3(BJ) saddle search and vibrations, and single points in four functionals, in PySCF (7 atoms): 717 s on 8 vCPUs (AMD EPYC).", "CCSD(T) in a triple-zeta basis, and MP2 in that and a quadruple-zeta one, in PySCF, 3 runs (5 to 7 atoms): 248 to 986 s each on 8 vCPUs (AMD EPYC).", "CCSD(T) in a triple-zeta basis, and MP2 in that and a quadruple-zeta one, in PySCF (2 atoms): 4 s on 4 vCPUs (AMD EPYC)."]}